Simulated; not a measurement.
{"material": "P4₁2₁2 SiO₂(001) on Pca2₁ ZrO₂(100)", "family": "junctions of semiconductors and insulators", "design": {"substrate": "ZrO2 Pca2_1", "film": "SiO2 P4_12_12", "fit": 1}, "method": "One abrupt interface between two stoichiometric slabs in vacuum, at 0 K, with the film strained to the substrate. Indices are on the axes of each space group's standard setting. Each crystal was relaxed beforehand in r²SCAN+rVV10 in VASP. The learned potential PET-MAD ranked its faces and endings, and with D3 chose the arrangement, and but for magnetic metals and some other magnets set the film's thinning and inner displacements and each slab's far face, which DFT holds as they are. r²SCAN+rVV10 in our DFT code (PAW, 480 eV, dipole correction) relaxed up to 6 Å on each side of the interface, and the same atoms of each slab alone, for up to three pairs of endings. The values are those of the pair with the highest work of separation less the cost of its two cuts, which is the potential's less what the bare slabs gain in DFT. Band edges are those of the unstrained bulk crystals in HSE06, plus any spin–orbit shift from r²SCAN in VASP, lined up by the atoms' potentials in each slab's middle, and followed to the interface along any field there.", "check_against_measurements": {"summary": "The valence offsets were compared with published measurements on 103 pairs, whatever face was measured, and the conduction offsets on 40, many of them derived from measured gaps. They were 0.91 and 0.93 eV off (root mean square). Half of the valence offsets were within 0.38 eV, but 19 missed by over 1 eV, and the worst by 3.9 eV. Sorted afterwards, those with a face that is said to be made neutral by a partly filled plane, or with a warning of a field, did no better than predicting no change, and those with a gap of over 6 eV were about 1.2 eV off. The work and the dipole are unchecked. About a fifth of the library was added after this comparison: most of its magnets, ordered alloys and semimetals, every crystal of over 24 atoms, and those with Pr, Nd or a noble gas.", "properties": {"valence offset": {"bar": "missed, with a mean error in a change of 0.92 eV, against a bar of 0.35 and 1.76 for predicting no change", "least_change_taken_as_resolved": "0.95 eV"}, "conduction offset": {"bar": "missed, with a mean error in a change of 0.70 eV, against a bar of 0.35 and 1.42 for predicting no change", "least_change_taken_as_resolved": "0.95 eV"}}}, "warnings": ["Nothing tests how far the two crystals would react in time, or whether this interface could be grown. Other faces, endings or oxygen contents can give very different values."], "caution": "Some of these results are doubtful; see the notes after them.", "substrate": {"formula": "ZrO2", "space_group": "Pca2_1", "lattice_lengths_A": [5.272, 5.064, 5.085], "face": "(100)", "cells_in_the_ending": 1, "outer_planes_before_relaxing": "O, O at 0.5 Å, Zr at 1.1 Å, Zr at 1.4 Å (the cut goes through a plane of O₂, and leaves it partly filled, with O)", "on_the_relaxed_bare_face": "each element's outermost atom lies at a depth of 0.0 Å for O and 0.9 Å for Zr", "hse06_gap_eV": 5.5, "r2scan_rvv10_gap_without_spin_orbit_coupling_eV": 4.39, "spin_orbit_coupling_included": true, "bare_ionisation_energy_eV": 8.55, "bare_electron_affinity_eV": 3.05}, "film": {"formula": "SiO2", "space_group": "P4_12_12", "lattice_lengths_A": [4.954, 4.954, 6.855], "face": "(001)", "cells_in_the_ending": 1, "outer_planes_before_relaxing": "O, Si at 1.3 Å, O at 1.7 Å, O at 2.5 Å", "on_the_relaxed_bare_face": "each element's outermost atom lies at a depth of 0.0 Å for O and 0.8 Å for Si", "note": "The lattice lengths are the unstrained crystal's, and the bare levels the strained film's.", "hse06_gap_eV": 7.56, "r2scan_rvv10_gap_without_spin_orbit_coupling_eV": 6.27, "spin_orbit_coupling_included": false, "bare_ionisation_energy_eV": 10.92, "bare_electron_affinity_eV": 3.36}, "fit": "1 cell of SiO₂(001) on 1 of ZrO₂(100), with [010] along [010], in 25.8 Å² and 75 atoms; the film is strained by +2.7% and +2.2% in the plane and −1.1% along its normal", "values": {"valence_offset_eV": -0.96, "conduction_offset_eV": 1.1, "work_of_separation_J_per_m2": 3.12, "shortest_distance_across_A": 1.64, "interface_dipole_eV": 1.41, "alignment": "straddling (type I), with the lower conduction edge in ZrO₂ and the higher valence edge in ZrO₂"}, "standard_errors": {"work_of_separation_J_per_m2": 0.03, "valence_offset_eV": 0.02, "conduction_offset_eV": 0.02, "interface_dipole_eV": 0.13}, "definitions": {"valence_offset_eV": "The film's valence edge less the substrate's.", "conduction_offset_eV": "The film's conduction edge less the substrate's.", "work_of_separation_J_per_m2": "The energy to part the interface into two relaxed slabs, with the film still strained.", "shortest_distance_across_A": "The shortest distance between an atom of the substrate and one of the film.", "interface_dipole_eV": "How far joining raises the film's levels against the substrate's, from where a common vacuum level puts them.", "standard_errors": "Rough allowances for tied endings, a field in a slab, charge in r²SCAN's bands or a semimetal's gap on the k-mesh. They aren't statistical, and leave out the method's own error."}, "search": ["the learned potential PET-MAD, with D3's dispersion, relaxed 64 placings of 2 pairs of endings, and has a work of separation of 3.10 J/m² for this one", "ZrO₂ ends, before relaxing and in one cell of its face, in O, O at 0.5 Å, Zr at 1.1 Å, Zr at 1.4 Å (the cut goes through a plane of O₂, and leaves it partly filled, with O)", "SiO₂ ends, before relaxing and in one cell of its face, in O, Si at 1.3 Å, O at 1.7 Å, O at 2.5 Å", "SiO₂ is chiral, and the search may have laid it in either hand"], "other_endings": ["in the same DFT with SiO₂ ending in O, Si at 0.4 Å, O at 0.9 Å, O at 1.7 Å, which ranks 0.01 J/m² behind: valence offset −1.00 eV, conduction offset +1.05 eV, dipole +1.16 eV and work of separation 3.05 J/m², with a bare ionisation energy of 10.71 eV for SiO₂ and Si–O nearest across (its joined cell's furthest atom, of O, moved 0.49 Å)", "another pair of endings ties with the first, in this ranking or in the potential's alone, so its values could have come first"], "bonding": "shortest distance across 1.64 Å (Si–O, the film's atom first); contacts within 1.17 times their covalent radii and 0.7 Å of both atoms' shortest: Si–O 3.9 per nm² at 1.64 Å, O–Zr 7.8 per nm² at 2.18–2.27 Å", "structure": {"cell_A": [[5.064, 0.0, 0.0], [0.0, 5.085, 0.0], [0.0, 0.0, 50.4]], "symbols": "O O Zr Zr O O O O Zr Zr O O O O Zr Zr O O O O Zr Zr O O O O Zr Zr O O O O Zr Zr O O O O Zr Zr O O O Si O O Si O O Si O O Si O O Si O O Si O O Si O O Si O O Si O O Si O O Si O", "substrate_atoms": 42, "positions_from_the_learned_potential_A": [[0.03, 3.84, 6.84], [2.51, 1.14, 7.02], [1.22, 2.55, 7.79], [3.83, 5.04, 7.94], [2.74, 3.48, 8.64], [0.1, 1.27, 8.9], [0.11, 3.8, 9.44], [2.77, 0.86, 9.77], [3.85, 2.54, 10.38], [1.19, 5.06, 10.67], [2.21, 3.31, 11.27], [4.89, 1.26, 11.69], [4.88, 3.8, 12.01], [2.17, 0.71, 12.48], [1.18, 2.55, 13.01], [3.88, 0.01, 13.34], [2.89, 3.25, 13.87], [0.19, 1.27, 14.4], [0.19, 3.81, 14.59], [2.89, 0.71, 15.11], [3.88, 2.55, 15.65], [1.18, 0.01, 15.97], [2.17, 3.25, 16.51], [4.87, 1.27, 17.04], [4.87, 3.81, 17.22], [2.17, 0.71, 17.75], [1.18, 2.55, 18.29], [3.88, 0.01, 18.61], [2.89, 3.25, 19.15], [0.18, 1.27, 19.63], [0.2, 3.81, 19.88], [2.87, 0.72, 20.39], [3.87, 2.54, 20.92], [1.22, 5.05, 21.26], [2.2, 3.28, 21.85], [4.9, 1.21, 22.2], [4.83, 3.76, 22.51], [2.19, 0.77, 23.13], [1.02, 2.44, 23.6], [3.94, 5.06, 23.87], [2.64, 3.52, 24.7], [4.85, 1.42, 24.76], [4.56, 4.3, 43.56], [4.28, 0.43, 42.72], [2.86, 1.12, 42.43], [0.28, 1.2, 41.79], [1.78, 0.94, 41.24], [1.91, 4.51, 40.69], [2.05, 1.97, 40.04], [2.24, 3.48, 39.5], [3.78, 3.66, 39.03], [1.25, 3.74, 38.26], [4.78, 3.94, 37.79], [4.58, 0.39, 37.32], [4.46, 2.93, 36.57], [4.26, 1.4, 36.1], [2.73, 1.2, 35.64], [0.2, 1.1, 34.87], [1.73, 0.89, 34.4], [1.92, 4.44, 33.93], [2.04, 1.9, 33.18], [2.24, 3.43, 32.71], [3.78, 3.63, 32.25], [1.25, 3.74, 31.48], [4.78, 3.94, 31.02], [4.55, 0.38, 30.54], [4.48, 2.92, 29.8], [4.28, 1.39, 29.31], [2.77, 1.2, 28.8], [0.24, 1.07, 28.1], [1.73, 1.44, 27.6], [2.11, 0.43, 26.37], [1.78, 2.99, 27.15], [1.66, 4.03, 25.91], [0.26, 3.93, 25.13]], "relaxed_positions_A": [[0.03, 3.84, 6.84], [2.51, 1.14, 7.02], [1.22, 2.55, 7.79], [3.83, 5.04, 7.94], [2.74, 3.48, 8.64], [0.1, 1.27, 8.9], [0.11, 3.8, 9.44], [2.77, 0.86, 9.77], [3.85, 2.54, 10.38], [1.19, 5.06, 10.67], [2.21, 3.31, 11.27], [4.89, 1.26, 11.69], [4.88, 3.8, 12.01], [2.17, 0.71, 12.48], [1.18, 2.55, 13.01], [3.88, 0.01, 13.34], [2.89, 3.25, 13.87], [0.19, 1.27, 14.4], [0.19, 3.81, 14.59], [2.89, 0.71, 15.11], [3.88, 2.55, 15.65], [1.18, 0.01, 15.97], [2.17, 3.25, 16.51], [4.87, 1.27, 17.04], [4.87, 3.81, 17.22], [2.17, 0.71, 17.75], [1.18, 2.55, 18.29], [3.88, 0.01, 18.61], [2.89, 3.25, 19.15], [0.18, 1.27, 19.64], [0.2, 3.81, 19.88], [2.87, 0.72, 20.39], [3.87, 2.54, 20.92], [1.22, 5.05, 21.26], [2.2, 3.28, 21.85], [4.9, 1.22, 22.21], [4.83, 3.77, 22.51], [2.19, 0.77, 23.14], [1.02, 2.45, 23.59], [3.94, 5.06, 23.88], [2.64, 3.52, 24.71], [4.86, 1.42, 24.76], [4.57, 4.3, 43.56], [4.28, 0.43, 42.71], [2.86, 1.12, 42.42], [0.28, 1.2, 41.78], [1.78, 0.94, 41.23], [1.91, 4.51, 40.68], [2.05, 1.97, 40.03], [2.24, 3.48, 39.49], [3.78, 3.66, 39.03], [1.25, 3.74, 38.25], [4.78, 3.94, 37.79], [4.59, 0.39, 37.32], [4.46, 2.93, 36.56], [4.27, 1.4, 36.09], [2.73, 1.2, 35.63], [0.2, 1.09, 34.86], [1.73, 0.89, 34.4], [1.93, 4.44, 33.93], [2.04, 1.9, 33.17], [2.25, 3.43, 32.71], [3.78, 3.63, 32.24], [1.25, 3.74, 31.47], [4.78, 3.94, 31.01], [4.56, 0.38, 30.54], [4.49, 2.92, 29.79], [4.28, 1.39, 29.31], [2.77, 1.2, 28.8], [0.24, 1.06, 28.1], [1.73, 1.45, 27.6], [2.11, 0.44, 26.37], [1.78, 3.0, 27.16], [1.66, 4.03, 25.91], [0.26, 3.94, 25.13]], "largest_force_eV_per_A": 0.027}, "notes_on_the_results": {"warnings": ["ZrO₂'s bare levels, and so the dipole, are those of its partly filled plane, and may be far from a real surface's. So may the line-up, where the crystals hardly bond.", "The joined cell has rearranged, moving an atom of O in SiO₂ by 1.4 Å, and another search could end elsewhere.", "Alone, the slab of SiO₂ has rearranged, moving an atom of O by 1.4 Å, much as in the joined cell. Its bare levels are that slab's, and the work is measured against it."]}, "run_times": ["structure search with the learned potential PET-MAD and D3 (75 atoms): 211 s on 16 vCPUs (AMD EPYC).", "r²SCAN+rVV10 potentials and edges of a bulk crystal in our DFT code, 2 runs (12 atoms): 4 to 8 s each on 16 vCPUs (AMD EPYC, Intel Xeon).", "HSE06 band edges of a bulk crystal in our DFT code, 2 runs (12 atoms): 8 s each on 16 vCPUs (AMD EPYC).", "r²SCAN+rVV10 relaxation of a slab in our DFT code, 5 runs (33 to 75 atoms): 27 to 76 s each on 16 vCPUs (AMD EPYC, Intel Xeon).", "r²SCAN+rVV10 single point of a slab in our DFT code, 5 runs (33 to 75 atoms): 8 to 34 s each on 16 vCPUs (AMD EPYC)."]}